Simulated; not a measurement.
{"formula": "La3Pt4Sb4", "space_group": "Immm", "property": "orbital make-up of the electronic states", "method": {"name": "r²SCAN, with Löwdin's projections of the states", "program": "our DFT code", "known_error": "In our tests on 61 crystals, our DFT code and VASP agreed within 0.05 eV on a centre and 1 point on a share nine times in ten, but another choice of orbitals often changes a share by 10 to 60% of itself, and typically moves a centre by 0.1 eV, or by 0.3 for an early metal's d and 0.7 for a metal's p."}, "notes": ["Our DFT code projects the states on free atoms' orbitals, made orthogonal by Löwdin's method, and our own script averages over energy, so counts and shares are approximate.", "A shell's centre is the mean energy of the middle 80% of its filled states, over all its element's atoms, and its marks are the means around their 10% and 90% points. Its count includes its share of the bonds, so a formally empty shell has one too.", "Energies are from the Fermi level, and states are counted down to −12 eV, or −17 for La 5d, Sb 5s and Sb 5p. A shell may have gaps between its marks, so its centre is a mean and needn't be a level. Weight in a distant band can pull a mark far out, and the centre too.", "Densities of states are of both spins, and are converged to about 5%, except beside narrow peaks and in dips. Those at the Fermi level are averaged over about 0.1 eV, so beside a steep edge they take in its tail.", "The rest of the states lies in shells that aren't named, such as most elements' outer s, or in no orbital, as between the atoms. Most metals' empty p shells aren't projected on, so their neighbours' counts and shares take in part of that weight.", "The d shell of La is wide enough to take in part of the neighbours' states, so its weight in the filled states and at the Fermi level can be too high.", "The f shell of La is empty in the free atom, so its count is mixed in from other states, and its weight in the filled states and at the Fermi level depends much on the projection.", "These states are calculated without spin–orbit coupling, which would split Pt 5d and Sb 5p."], "values": {"filled_shells": {"La 5d": {"electrons_per_atom": 2.1, "centre_eV": -2.64, "lower_mark_eV": null, "upper_mark_eV": -0.4}, "La 4f": {"electrons_per_atom": 0.2, "centre_eV": -2.06, "lower_mark_eV": -5.1, "upper_mark_eV": -0.3}, "Pt 5d": {"electrons_per_atom": 9.1, "centre_eV": -3.5, "lower_mark_eV": -5.3, "upper_mark_eV": -1.7}, "Sb 5s": {"electrons_per_atom": 1.5, "centre_eV": -10.33, "lower_mark_eV": -11.4, "upper_mark_eV": -5.2}, "Sb 5p": {"electrons_per_atom": 3.5, "centre_eV": -3.8, "lower_mark_eV": -6.1, "upper_mark_eV": -0.9}}, "states_at_the_fermi_level_per_eV_per_atom": 0.3, "mean_states_per_eV_per_atom_in_ranges_from_the_fermi_level": {"−1.5 to 0 eV": 0.54, "−0.3 to 0 eV": 0.42, "0 to 0.3 eV": 0.31, "0 to 1.5 eV": 0.52}, "shares_at_the_fermi_level_percent": {"La 5d": 40, "Pt 5d": 23, "Sb 5p": 20, "La 4f": 5, "Sb 5s": 2, "the rest": 11}, "states_at_the_fermi_level_per_eV_per_atom_of_its_element": {"La 5d": 0.44, "La 4f": 0.05, "Pt 5d": 0.19, "Sb 5s": 0.017, "Sb 5p": 0.16}}, "structure": {"cell": {"a": 4.44, "b": 4.661, "c": 26.227}, "sites": [["La", "2a", 0, 0, 0], ["La", "4j", 0.5, 0, 0.3452], ["Pt", "4i", 0, 0, 0.2545], ["Pt", "4j", 0.5, 0, 0.0955], ["Sb", "4i", 0, 0, 0.4453], ["Sb", "4j", 0.5, 0, 0.1951]], "relaxed_in": "r²SCAN", "starting_structure": "a guess, made by putting other elements into a known structure and scaling its cell"}, "ground_state": {"method": "r²SCAN", "program": "our DFT code", "energy_above_hull_meV_per_atom": 77, "magnetic_order": "none"}, "notes_on_the_results": {"notes": ["Part of La 5d lies far down, among the s bands, which pull its lower mark down to −7.7 eV, so that isn't given as a value.", "Within 1.5 eV of the Fermi level the density of states, per eV and atom and averaged over about 0.1 eV, is highest (1.27) at the upper end of that range. Within 1.5 eV of the Fermi level it is lowest (0.28) at +0.10 eV."]}, "run_times": {"this_property": ["Our DFT code, r²SCAN single point with density of states (11 atoms, 8×8×8 k-mesh, 15×15×15 k-mesh for the density of states): 62 s on 16 vCPUs (AMD EPYC)."]}}